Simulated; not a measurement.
{"reaction": "HfCl4 + SiH3OH → Hf(OSiH3)Cl3 + HCl", "site": "SiH3OH stands for a lone silanol, in its smallest model. The surface is silica.", "what": "Exchange. It breaks Hf–Cl and H–O, and makes Hf–O and H–Cl.", "about": "In area-selective deposition, unwanted growth often starts at a few sites or flaws of the surface that should stay bare. This is one first reaction at such a site, of a precursor, a fragment of one, an inhibitor, a co-reactant or a by-product. The second reactant is a small molecule that stands for one site of a surface, and its other groups only cap the bonds that would go on into the solid. It's free in the gas, so it lacks the solid's stiffness, crowding and neighbouring sites, and a cap that bends round and binds can set a value or a trend. Each molecule is taken as a monomer, though some dimerise, as many of Al's do. The entropies and rates are those of two free molecules, so they don't give a chance of sticking to a surface. The reaction was listed by rule, so the same pair may react faster in another way, and its molecules may never have been made. A complex may be held by a cap, and needn't be the lowest. Formulas show which atoms were joined at the start, and no multiple bonds.", "method": {"program": "PySCF 2.15.1, in Gaussian basis sets with density fitting. Elements beyond Kr have scalar-relativistic core potentials, and lighter ones no relativity.", "search": "The learned potential OrbMol-v2 searched each molecule's shapes, conformers and spins. It sought the path from random guesses with the bonds half made, and by drawing the free molecules together, and followed each saddle down on both sides. Isomers of one complex are taken to interconvert freely.", "structures": "The lowest few forms of each molecule and the lowest path's saddles were relaxed in ωB97X-D3(BJ), in def2-TZVP with def2-SVP on C and H. So were that path's intermediates, and the reactants' complex and the deepest one where the potential binds them by over 34 kJ/mol, in one whole spin. That functional also gave the harmonic vibrations (by finite differences), the dipoles, the Mayer bond orders and the Hirshfeld charges, whose free atoms are spherical, spin-restricted Hartree–Fock ones.", "energies": "Single points on those structures in def2-TZVPD, with no counterpoise correction. ωB97M-V is the main method, and each molecule has the spin that is lowest in it. Open shells are unrestricted, and so is a singlet saddle, pair's complex or molecule with a partly filled d shell, where ωB97X-D3(BJ) finds that lower. Those states were tested for stability only in that functional, from which the others start. The d⁰ molecules of Cr, Ru and Os were tested too, unless a doubt says otherwise, but are taken as open shells only where all four functionals prefer that by 8 kJ/mol or more, since exact exchange favours it. Other singlet molecules are restricted and untested. r²SCAN has no exact exchange, and usually puts barriers too low. Spin–orbit coupling is left out, but for the levels of free O, OH and halogen atoms, which are from separate first-order PBE0 runs in our DFT code.", "CCSD(T)": "On restricted Hartree–Fock orbitals with a frozen core, in def2-TZVPP, plus MP2's change on going to def2-QZVPP. It isn't extrapolated to a complete basis. Transition metals' outer s and p shells, and the d shells of Ga to Br and In to I, are correlated in these valence bases with no counterpoise correction, which overbinds their saddles and complexes (by up to 26 kJ/mol, or 39%, in a few tests in MP2).", "thermal_terms": "Ideal gases at 1 bar, of rigid rotors with unscaled harmonic vibrations, each in one conformer. The entropy of modes under about 100 cm⁻¹ is damped by Grimme's formula. All the methods share these terms.", "rates": "Transition-state theory from the free reactants over each saddle, with Eckart's tunnelling. That is in series with their meeting, as hard spheres 5 Å across, and with the products' parting, by detailed balance with such a meeting (or for a single product, with its falling apart at kT/h). They're forward rates, in the limit of high pressure, with any complex in a steady state. An error of 10 kJ/mol changes one eightfold at 300 °C. The shared entropies' error can be tenfold too, and isn't in the spread."}, "known_errors": ["Against measurements on small molecules, ωB97M-V missed three of our five marks. Its reaction enthalpies are off by 7 kJ/mol on average (8%) in 27 cases with no transition metal, which passed, and by 20 (24%) in 14 with one, which missed. Its 16 rates of abstraction are off threefold on average, which passed. Its 12 other rates are off twentyfold, and their changes between like cases by 106%, which missed. The worst are its only two of transition metals: Ti(NMe2)4 with NH3 is ten million times too slow, for no known reason, and Fe(CO)4 with H2, which changes spin, 20,000 times too fast. Its 20 activation energies are off by 7 kJ/mol (42%), which missed. In that order CCSD(T), which lacks that Ti case, is off by 6%, 16%, elevenfold, eightfold and 21%. Four more cases have no calculated rate. Nearly all the rates are of silanes and germanes, and none is of Mo, W, Ru, Rh or Ir, nor of an exchange between centres, a silylation, an addition to an oxo or a transfer of O.", "In 47 random cases with a rate, most of them small, a separate search from other random starts gave one over ten times higher in 1 (2%), by 300,000 times, and over ten times lower in 2.", "DFT refines only the potential's lowest saddle for a stage, unless that fails. ", "No site's model was checked against a measurement on a surface. So a small difference between two sites may be chance."], "molecules": {"HfCl4": {"spin": "singlet", "reacting_bonds": ["Hf–Cl 2.31 Å, order 1.17"], "charges_e": ["Hf +0.66"], "dipole_D": 0.0, "symmetry_number": 12}, "SiH3OH": {"spin": "singlet", "reacting_bonds": ["H–O 0.96 Å, order 0.94"], "dipole_D": 1.35, "symmetry_number": 1}, "Hf(OSiH3)Cl3": {"spin": "singlet", "reacting_bonds": ["Hf–O 1.90 Å, order 1.11"], "charges_e": ["Hf +0.74"], "dipole_D": 2.04, "symmetry_number": 3}, "HCl": {"spin": "singlet", "reacting_bonds": ["H–Cl 1.28 Å, order 0.99"], "dipole_D": 1.26, "symmetry_number": 1}}, "reaction_enthalpy_at_298_K_kJ_mol": {"ωB97M-V": -16.1, "PW6B95-D3(BJ)": -13.6, "PBE0-D3(BJ)": -10.6, "r²SCAN-D4": -12.0, "CCSD(T)": -18.4, "range": "7.8 kJ/mol, 55% of their mean size", "signs": "agree"}, "of_which_zero_point_kJ_mol": -9.1, "reaction_entropy_at_298_K_J_mol_K": -2.7, "ωB97M-V_reaction_free_energy_at_1_bar_kJ_mol": {"100 °C": -14.4, "200 °C": -13.1, "300 °C": -11.8, "400 °C": -10.5}, "paths": [{"whole_spin": "singlet", "tries": 192, "path": "The lowest found. A lower one may exist.", "stages": [{"saddle_between": "the reactants' complex and the products' complex, by descents in DFT", "imaginary_mode_cm-1": "551i", "enthalpy_over_the_free_reactants_at_298_K_kJ_mol": {"ωB97M-V": -7.8, "PW6B95-D3(BJ)": -4.5, "PBE0-D3(BJ)": -10.1, "r²SCAN-D4": -14.3, "CCSD(T)": -9.2, "range": "9.8 kJ/mol, 107% of their mean size", "signs": "agree"}, "of_which_zero_point_kJ_mol": -7.8, "entropy_at_298_K_J_mol_K": -158.4, "parting": ["Hf–Cl 2.71 Å, order 0.45", "H–O 1.37 Å, order 0.23"], "forming": ["Hf–O 2.03 Å, order 0.77", "H–Cl 1.43 Å, order 0.68"], "charge_on_the_first_reactants_atoms_e": 0.02, "structure_Å": "Hf 0.00 0.00 0.00; Cl 0.22 1.29 1.93; Cl -1.02 -0.84 -2.37; Cl -0.38 -2.12 0.89; Cl 2.08 0.28 -1.00; O -1.57 1.11 -0.64; H -1.62 0.29 -1.74; Si -2.46 2.43 -0.12; H -3.10 2.10 1.17; H -1.56 3.59 0.02; H -3.49 2.68 -1.15"}], "lowest_complexes_found": [{"what": "the reactants' complex", "enthalpy_over_the_free_reactants_at_298_K_kJ_mol": {"ωB97M-V": -69.7, "PW6B95-D3(BJ)": -65.5, "PBE0-D3(BJ)": -63.4, "r²SCAN-D4": -63.1, "range": "6.6 kJ/mol, 10% of their mean size", "signs": "agree"}, "entropy_at_298_K_J_mol_K": -144.7, "parting": ["Hf–Cl 2.37 Å, order 1.01", "H–O 0.97 Å, order 0.91"], "forming": ["Hf–O 2.30 Å, order 0.33", "H–Cl 2.61 Å, order 0.03"], "charge_on_the_first_reactants_atoms_e": -0.18}]}], "rates": {"°C": [100, 200, 300, 400], "log10_rate_constant_cm3_per_molecule_and_s": {"ωB97M-V": [-13.7, -13.8, -13.8, -13.9], "PW6B95-D3(BJ)": [-14.1, -14.2, -14.1, -14.1], "PBE0-D3(BJ)": [-13.4, -13.5, -13.6, -13.7], "r²SCAN-D4": [-12.8, -13.1, -13.3, -13.4], "CCSD(T)": [-13.5, -13.6, -13.7, -13.8], "range": [1.3, 1.1, 0.8, 0.7]}, "ωB97M-V_log10_chance_per_collision": [-4.2, -4.4, -4.5, -4.5], "ωB97M-V_limited_at_300_°C_by": "a saddle", "ωB97M-V_tunnelling_factor_at_the_highest_saddle": [1.0, 1.0, 1.0, 1.0]}, "run_times": ["search over shapes, conformers and spins, with the learned potential OrbMol-v2, 4 runs (2 to 9 atoms): 10 to 25 s each on 4 vCPUs (AMD EPYC).", "ωB97X-D3(BJ) relaxations and vibrations, and single points in four functionals, in PySCF, 2 runs (5 to 9 atoms): 181 to 505 s each on 8 vCPUs (AMD EPYC, Intel Xeon).", "ωB97X-D3(BJ) relaxations and vibrations, and single points in four functionals, in PySCF, 2 runs (2 to 6 atoms): 8 to 55 s each on 4 vCPUs (AMD EPYC).", "search for a reaction's path, with the learned potential OrbMol-v2, 2 runs (11 atoms): 222 to 370 s each on 16 vCPUs (AMD EPYC).", "ωB97X-D3(BJ) saddle search and vibrations, and single points in four functionals, in PySCF (11 atoms): 1,895 s on 8 vCPUs (AMD EPYC).", "ωB97X-D3(BJ) relaxation of a complex, its vibrations, and single points in four functionals, in PySCF (11 atoms): 767 s on 8 vCPUs (AMD EPYC).", "CCSD(T) in a triple-zeta basis, and MP2 in that and a quadruple-zeta one, in PySCF, 2 runs (9 to 11 atoms): 1,004 to 1,860 s each on 16 vCPUs (AMD EPYC).", "CCSD(T) in a triple-zeta basis, and MP2 in that and a quadruple-zeta one, in PySCF (5 atoms): 256 s on 8 vCPUs (AMD EPYC).", "CCSD(T) in a triple-zeta basis, and MP2 in that and a quadruple-zeta one, in PySCF, 2 runs (2 to 6 atoms): 4 to 28 s each on 4 vCPUs (AMD EPYC)."]}